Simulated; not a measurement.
{"property": "the binding of an adsorbed atom to a step, and its effect on the step's energy", "crystal": "fcc Cu", "terrace": "(111)", "step": "the B step (close-packed, with a triangular microfacet)", "guest": "P", "series": ["Adsorbed atoms at the B step (close-packed, with a triangular microfacet) on Cu(111), by the guest", "P adsorbed at steps, by the surface and its step"], "method": "Plane-wave PAW DFT in VASP 6.6.1, in r²SCAN+rVV10, PBEsol and RPBE, with the datasets P and Cu (made for PBE), a cutoff of 400 eV and 0.3 eV of first-order Methfessel–Paxton smearing, from which the energies are extrapolated to none. In rVV10, b is 11.95. PBEsol relaxed the atoms, keeping their symmetry, until no force passed 0.016 eV/Å, with rough real-space projectors and 8 k-points in the whole zone. Each method's energy is a single point on that structure, stretched to the method's own bulk lattice, on 18 k-points in PBEsol and as dense a mesh in the others. The runs have no spin. There is no spin–orbit, zero-point or thermal term. No reconstruction was tried, though some real faces and edges have one. The slab is a (332) vicinal face of 81 atoms, about 5 layers thick with its lowest 39 atoms held, whose terraces are 11.7 Å wide. It has one guest in each 7.6 Å along the steps. All sites share that cell and k-mesh, and the single points have a dipole correction.", "definitions": "The guest was relaxed from 4 hollow, bridge and top sites in the terrace's middle, and from 6 at the step: the hollows beside its edge or its foot, which is the lower terrace's first bare row, and the edge's bridges and tops. Of those starts, 4 were stopped after at most 15 steps, while still moving and over 0.5 eV above the lowest at the same place. Starts that ended alike are listed once, and one that slid to a repeat of a terrace's site nearer to a step is left out, though it can lie lower. Up to three sites at each place, within 0.15 eV of its lowest, then had each method's single point. No vibrations were calculated, so some sites may be saddles. Sites under the surface, at kinks or in place of a host's atom weren't tried, and may lie lower. The binding is the lowest energy in the terrace's middle less the lowest at the step, so a positive one means that the guest gathers at steps. The ratio of occupancies is the Boltzmann factor of that alone, for dilute guests in equilibrium. The change in the step's energy is for moving one guest from the terraces to each 7.6 Å of step. Distances are PBEsol's, with the edge and the terrace's plane taken at the unrelaxed sites, and neighbours' coordinates are along the step, across it towards the lower terrace, and up from the terrace. A change in the work function is from the clean slab's, is converged only to about 0.04 eV, and is left out where a run's density hadn't settled enough for that.", "known_errors": "This method missed our check against 30 observations of whether a guest gathers at steps, which asked it to beat always guessing steps. The sign of r²SCAN+rVV10's binding was right in 27 of the 29 that it was run on, and PBEsol's and RPBE's in 28 of 30, exactly as many as by that guess. Every wrong sign was that of a binding within about 0.06 eV of zero, and r²SCAN+rVV10's for Fe in Pt compared unlike magnetic states. The test is weak: only two of the observed guests stay on terraces, several were seen as rows and not as single atoms, and it doesn't test the binding's size. Those counts are for our usual k-mesh. On a denser one, r²SCAN+rVV10's binding of S on Cu(100) goes from just under zero to 0.02 eV, which makes that sign wrong too. The cell's size is the largest numerical error that we found. In PBEsol tests of guests on Cu, Mo and Ru, terraces about 1.5 times as wide moved the binding by 0.01 to 0.12 eV, which is 5 to 40% of those over 0.1 eV. From five to seven layers, that of Cu in Mo ranged from 0.30 to 0.35 eV. From five to eight, that of In in Cu fell from 0.13 to 0.09 eV, though on a denser k-mesh only from 0.11 to 0.10. Denser meshes moved four guests' bindings by at most 0.02 eV (17%), but that of S on a thinner slab of Cu(100) from 0.03 to 0.06 eV. For 40 guests on Cu and Ag that we chose for their sensitivity to the mesh, one 1.4 times as dense each way as our usual one moved the bindings by a median of 0.03 eV and by at most 0.05 eV, and those over 0.1 eV by 4 to 30%. On Al, a mesh 1.7 times as dense each way as our usual one moved them by up to 0.05 eV, which took that of Ag from 0.25 to 0.20 eV (20%). Relaxing in each method moved those of In and O on Cu, which have no spin, by under 0.01 eV (5%). In r²SCAN+rVV10 it lowered that of Mo in Cu, whose moment differs between methods, by 0.03 eV (19%). Randomly moved starts found no lower site in four cases.", "binding_to_the_step_eV": {"r²SCAN+rVV10": 0.77, "PBEsol": 0.79, "RPBE": 0.61}, "agreement": "The methods agree on its sign, and their range is 26% of their mean.", "lowest_at_the_step": {"r²SCAN+rVV10": "site 4", "PBEsol": "site 4", "RPBE": "site 4"}, "check_of_the_k_mesh": "On the relaxations' mesh, which is about 1.5 times as coarse each way, PBEsol's binding changes by +14 meV (2%), and its energies relative to the terrace by up to 54 meV.", "log10_of_the_ratio_of_the_best_step_site's_occupancy_to_the_best_terrace_site's": {"25 °C": {"r²SCAN+rVV10": 13.0, "PBEsol": 13.4, "RPBE": 10.2}, "200 °C": {"r²SCAN+rVV10": 8.2, "PBEsol": 8.5, "RPBE": 6.5}, "400 °C": {"r²SCAN+rVV10": 5.8, "PBEsol": 5.9, "RPBE": 4.5}}, "change_in_the_step's_energy_at_this_coverage_meV_per_ang": {"r²SCAN+rVV10": -102, "PBEsol": -105, "RPBE": -78}, "clean_step_energy_from_thicker_slabs_meV_per_ang": {"r²SCAN+rVV10": 125, "PBEsol": 119, "RPBE": 84}, "sites": [{"site": 1, "place": "on the terrace, in an fcc hollow", "nearest_atoms": "3 Cu of the terrace at 2.19 to 2.20 Å", "above_the_terrace's_plane_ang": 1.55, "energy_relative_to_the_lowest_on_the_terrace_eV": {"r²SCAN+rVV10": 0.0, "PBEsol": 0.0, "RPBE": 0.0}, "neighbours_from_the_guest_ang": ["Cu 0.00 -1.54 -1.57", "Cu 1.33 0.77 -1.58", "Cu -1.33 0.77 -1.58", "Cu 0.00 2.89 -1.59"]}, {"site": 2, "place": "on the terrace, in an hcp hollow", "nearest_atoms": "3 Cu of the terrace at 2.20 to 2.21 Å", "above_the_terrace's_plane_ang": 1.57, "energy_relative_to_the_lowest_on_the_terrace_eV": {"r²SCAN+rVV10": 0.03, "PBEsol": 0.03, "RPBE": 0.03}}, {"site": 3, "place": "on the terrace", "nearest_atoms": "4 Cu of the terrace at 2.16 to 2.57 Å", "above_the_terrace's_plane_ang": 1.53, "energy_relative_to_the_lowest_on_the_terrace_eV": {"r²SCAN+rVV10": 0.07, "PBEsol": 0.07, "RPBE": 0.07}}, {"site": 4, "place": "at the step", "nearest_atoms": "1 Cu of the foot at 2.28 Å, 2 Cu of the edge at 2.31 Å and 2 Cu of the terrace at 2.33 Å", "beyond_the_edge_ang": 1.93, "above_the_edge_ang": -0.29, "energy_relative_to_the_lowest_on_the_terrace_eV": {"r²SCAN+rVV10": -0.77, "PBEsol": -0.79, "RPBE": -0.61}, "change_in_the_work_function_eV": {"PBEsol": 0.15}, "neighbours_from_the_guest_ang": ["Cu 0.00 -1.22 -1.93", "Cu 1.27 -1.92 0.18", "Cu -1.27 -1.92 0.18", "Cu 1.27 1.02 -1.67", "Cu -1.27 1.02 -1.67"]}, {"site": 5, "place": "at the step", "nearest_atoms": "1 Cu of the edge at 2.15 Å, 1 Cu of the terrace at 2.17 Å and 2 Cu of the foot at 2.38 Å", "beyond_the_edge_ang": 1.87, "above_the_edge_ang": -0.32, "energy_above_this_place's_lowest_in_the_relaxations_eV": {"PBEsol": 0.46}}, {"site": 6, "place": "at the step, in an fcc hollow", "nearest_atoms": "1 Cu of the terrace at 2.18 Å and 2 Cu of the edge at 2.20 Å", "beyond_the_edge_ang": -0.77, "above_the_edge_ang": 1.47, "energy_above_this_place's_lowest_in_the_relaxations_eV": {"PBEsol": 0.81}}], "clean_slab_in_PBEsol": {"work_function_eV": 4.74, "atom_of_the_terrace": {"neighbours_within_3.0_ang": 9, "filled_d_states'_centre_relative_to_the_Fermi_level_eV": -2.63}, "atom_of_the_foot": {"neighbours_within_3.0_ang": 11, "filled_d_states'_centre_relative_to_the_Fermi_level_eV": -2.85}, "atom_of_the_edge": {"neighbours_within_3.0_ang": 7, "filled_d_states'_centre_relative_to_the_Fermi_level_eV": -2.46}}, "bulk_lattices_ang": {"r²SCAN+rVV10": {"a": 3.571}, "PBEsol": {"a": 3.57}, "RPBE": {"a": 3.677}}, "run_times": ["r²SCAN+rVV10 fit of a bulk lattice, in VASP (1 atoms): 269 s on 16 vCPUs (AMD EPYC).", "PBEsol fit of a bulk lattice, in VASP (1 atoms): 50 s on 16 vCPUs (AMD EPYC).", "RPBE fit of a bulk lattice, in VASP (1 atoms): 55 s on 16 vCPUs (AMD EPYC).", "PBEsol relaxation of a slab, in VASP (27 atoms): 444 s on 16 vCPUs (AMD EPYC).", "PBEsol relaxation of a slab, in VASP, 6 runs (82 atoms): 1,043 to 1,783 s each on 32 vCPUs (AMD EPYC, Intel Xeon).", "PBEsol relaxation of a slab, in VASP, which ended unfinished, 4 runs (82 atoms): 1,450 to 1,813 s each on 32 vCPUs (AMD EPYC).", "PBEsol single point of a slab, in VASP, 6 runs (81 to 82 atoms): 619 to 3,317 s each on 32 vCPUs (AMD EPYC, Intel Xeon).", "r²SCAN+rVV10 single point of a slab, in VASP, 4 runs (82 atoms): 1,174 to 1,837 s each on 32 vCPUs (AMD EPYC, Intel Xeon).", "RPBE single point of a slab, in VASP, 4 runs (82 atoms): 711 to 976 s each on 32 vCPUs (AMD EPYC, Intel Xeon)."]}